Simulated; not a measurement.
{"series": "On surfaces of AlF₃, a metal atom takes 2 PMe₃", "what_changes": "the face or the site", "about": "These values are gathered from the members' own records, and the series may have further members that aren't given here. A pair of members is compared in the methods that have both. The methods disagree on it if two put it in opposite orders, each by more than any stated margin, and it's otherwise too close to tell if one is within that margin. Signs are counted likewise. A percentage is null where the mean size is within the margin. Agreement between methods doesn't show that they're right.", "quantities": [{"quantity": "the energy to take up the last ligand, in eV", "methods_and_checks": ["A model of a step in thermal atomic layer etching. Materials and reagents are varied systematically, so this pair needn't be a known or workable etch. Each value is the energy of its equation's right side less the left, so a large positive one is a very unfavourable step. What isn't in square brackets is a gas. Each gas is the one written molecule, though some would condense or form dimers, as those of Al and Ga do strongly. Plane-wave PAW DFT, with no zero-point terms. Learned potentials proposed the structures, r²SCAN+rVV10 converged them, and any other method is a single point on those. RPBE has no dispersion term, so can put a state that dispersion binds, as it does a large adsorbed molecule, far too high. This sort of step hasn't been checked against measurements on surfaces. With two or more ligands on the atom, one search alone can miss a far lower form. "], "members": [{"member": "amorphous AlF₃", "note": "[Al with 1 PMe₃] + PMe₃ → [Al with 2 PMe₃]. With 1 PMe₃, 1 of the surface's own F has gone to a new site, and that state's energy includes this, on which the methods can differ much. With 2 PMe₃, 1 of the surface's own F has gone to a new site, and that state's energy includes this, on which the methods can differ much. PMe₃ is trimethylphosphine. By a learned potential, the surface with 1 PMe₃ on its Al atom is metastable by about 0.7 eV. Its own record lists a doubt.", "r²SCAN+rVV10": -0.88, "HSE06-D3(BJ)": -0.93, "rev-vdW-DF2": -0.79, "RPBE": 0.1, "ωB97M-V": -0.86}, {"member": "α-AlF₃(01-12) at its fivefold site", "note": "One of its states wasn't found as a sound minimum, though it may have one."}, {"member": "α-AlF₃(01-12) at its sixfold site", "note": "[Al with 1 PMe₃] + PMe₃ → [Al with 2 PMe₃]. With 1 PMe₃, 1 of the surface's own F has gone to a new site, and that state's energy includes this, on which the methods can differ much. With 2 PMe₃, the Al atom has moved 3.3 Å from its site, and is already partly removed. In r²SCAN+rVV10 the last PMe₃'s uptake costs energy. Only forms that hold it on this Al atom were counted, so that state may be a forced one, whose energy includes the cost of opening the site, or a lower form was missed. The bonds that tie the atom to the surface fall from 5 to 3. PMe₃ is trimethylphosphine. By a learned potential, the surface with 2 PMe₃ on its Al atom is metastable by about 3.2 eV.", "r²SCAN+rVV10": 0.38, "HSE06-D3(BJ)": 0.18, "rev-vdW-DF2": 0.2, "RPBE": 0.25, "ωB97M-V": 0.4}, {"member": "α-AlF₃(01-12) with one added AlF₃ unit", "note": "[Al with 1 PMe₃] + PMe₃ → [Al with 2 PMe₃]. PMe₃ is trimethylphosphine. By a learned potential, the surface with 1 PMe₃ on its Al atom is metastable by about 1.0 eV.", "r²SCAN+rVV10": -1.34, "HSE06-D3(BJ)": -1.36, "rev-vdW-DF2": -1.18, "RPBE": -0.37, "ωB97M-V": -1.26}, {"member": "α-AlF₃(11-20)", "note": "[Al with 1 PMe₃] + PMe₃ → [Al with 2 PMe₃]. PMe₃ is trimethylphosphine. By a learned potential, the surface with 2 PMe₃ on its Al atom is metastable by about 1.3 eV.", "r²SCAN+rVV10": -0.21, "HSE06-D3(BJ)": -0.14, "rev-vdW-DF2": 0.13, "RPBE": 1.76, "ωB97M-V": -0.15}], "agreement": {"margin": 0.03, "all methods but RPBE": {"on_each_member's_sign": {"agree": 3, "disagree": 1}, "on_each_pair's_order": {"agree": 6, "disagree": 0}}, "all methods": {"on_each_member's_sign": {"agree": 2, "disagree": 2}, "on_each_pair's_order": {"agree": 5, "disagree": 1}}, "HSE06-D3(BJ) against r²SCAN+rVV10": {"on_each_member's_sign": {"agree": 4, "disagree": 0}, "on_each_pair's_order": {"agree": 6, "disagree": 0}, "mean_difference": -0.05, "mean_absolute_difference_as_percent_of_the_mean_size": 12.1, "mean_absolute_difference_in_changes_between_members_as_percent_of_their_mean_size": 14.4}, "rev-vdW-DF2 against r²SCAN+rVV10": {"on_each_member's_sign": {"agree": 3, "disagree": 1}, "on_each_pair's_order": {"agree": 6, "disagree": 0}, "mean_difference": 0.103, "mean_absolute_difference_as_percent_of_the_mean_size": 27.4, "mean_absolute_difference_in_changes_between_members_as_percent_of_their_mean_size": 28.0}, "ωB97M-V against r²SCAN+rVV10": {"on_each_member's_sign": {"agree": 4, "disagree": 0}, "on_each_pair's_order": {"agree": 6, "disagree": 0}, "mean_difference": 0.045, "mean_absolute_difference_as_percent_of_the_mean_size": 6.4, "mean_absolute_difference_in_changes_between_members_as_percent_of_their_mean_size": 3.8}, "RPBE against r²SCAN+rVV10": {"on_each_member's_sign": {"agree": 2, "disagree": 2}, "on_each_pair's_order": {"agree": 5, "disagree": 1}, "mean_difference": 0.948, "mean_absolute_difference_as_percent_of_the_mean_size": 144.1, "mean_absolute_difference_in_changes_between_members_as_percent_of_their_mean_size": 108.2}}}, {"quantity": "the energy for the atom to leave with its ligands, in eV", "methods_and_checks": ["A model of a step in thermal atomic layer etching. Materials and reagents are varied systematically, so this pair needn't be a known or workable etch. Each value is the energy of its equation's right side less the left, so a large positive one is a very unfavourable step. What isn't in square brackets is a gas. Each gas is the one written molecule, though some would condense or form dimers, as those of Al and Ga do strongly. Plane-wave PAW DFT, with no zero-point terms. Learned potentials proposed the structures, r²SCAN+rVV10 converged them, and any other method is a single point on those. RPBE has no dispersion term, so can put a state that dispersion binds, as it does a large adsorbed molecule, far too high. This sort of step hasn't been checked against measurements on surfaces. With two or more ligands on the atom, one search alone can miss a far lower form. "], "members": [{"member": "amorphous AlF₃", "note": "[Al with 2 PMe₃] → [vacancy] + AlF₃(PMe₃)₂. With 2 PMe₃, 1 of the surface's own F has gone to a new site, and that state's energy includes this, on which the methods can differ much. By a learned potential, the surface with 2 PMe₃ on its Al atom is metastable by about 0.7 eV. Its own record lists a doubt.", "r²SCAN+rVV10": 4.36, "HSE06-D3(BJ)": 4.02, "rev-vdW-DF2": 3.65, "RPBE": 1.35, "ωB97M-V": 4.24}, {"member": "α-AlF₃(01-12) at its fivefold site", "note": "One of its states wasn't found as a sound minimum, though it may have one."}, {"member": "α-AlF₃(01-12) at its sixfold site", "note": "[Al with 2 PMe₃] → [vacancy] + AlF₃(PMe₃)₂. With 2 PMe₃, the Al atom has moved 3.3 Å from its site, and is already partly removed. In r²SCAN+rVV10 the last PMe₃'s uptake costs energy. Only forms that hold it on this Al atom were counted, so that state may be a forced one, whose energy includes the cost of opening the site, or a lower form was missed. The bonds that tie the atom to the surface fall from 5 to 3. By a learned potential, the surface with 2 PMe₃ on its Al atom is metastable by about 3.2 eV. In r²SCAN+rVV10 the vacancy can heal by 0.8 eV.", "r²SCAN+rVV10": 4.88, "HSE06-D3(BJ)": 4.63, "rev-vdW-DF2": 4.17, "RPBE": 2.16, "ωB97M-V": 4.73}, {"member": "α-AlF₃(01-12) with one added AlF₃ unit", "note": "[Al with 2 PMe₃] → [vacancy] + AlF₃(PMe₃)₂. By a learned potential, the surface with 2 PMe₃ on its Al atom is metastable by about 0.9 eV.", "r²SCAN+rVV10": 3.63, "HSE06-D3(BJ)": 3.43, "rev-vdW-DF2": 3.07, "RPBE": 1.26, "ωB97M-V": 3.48}, {"member": "α-AlF₃(11-20)", "note": "[Al with 2 PMe₃] → [vacancy] + AlF₃(PMe₃)₂. By a learned potential, the surface with 2 PMe₃ on its Al atom is metastable by about 1.3 eV. In r²SCAN+rVV10 the vacancy can heal by 0.9 eV.", "r²SCAN+rVV10": 3.96, "HSE06-D3(BJ)": 3.54, "rev-vdW-DF2": 2.89, "RPBE": -0.39, "ωB97M-V": 3.78}], "agreement": {"margin": 0.03, "all methods but RPBE": {"on_each_member's_sign": {"agree": 4, "disagree": 0}, "on_each_pair's_order": {"agree": 5, "disagree": 1}}, "all methods": {"on_each_member's_sign": {"agree": 3, "disagree": 1}, "on_each_pair's_order": {"agree": 5, "disagree": 1}}, "HSE06-D3(BJ) against r²SCAN+rVV10": {"on_each_member's_sign": {"agree": 4, "disagree": 0}, "on_each_pair's_order": {"agree": 6, "disagree": 0}, "mean_difference": -0.303, "mean_absolute_difference_as_percent_of_the_mean_size": 7.2, "mean_absolute_difference_in_changes_between_members_as_percent_of_their_mean_size": 18.1}, "rev-vdW-DF2 against r²SCAN+rVV10": {"on_each_member's_sign": {"agree": 4, "disagree": 0}, "on_each_pair's_order": {"agree": 5, "disagree": 1}, "mean_difference": -0.763, "mean_absolute_difference_as_percent_of_the_mean_size": 18.1, "mean_absolute_difference_in_changes_between_members_as_percent_of_their_mean_size": 36.9}, "ωB97M-V against r²SCAN+rVV10": {"on_each_member's_sign": {"agree": 4, "disagree": 0}, "on_each_pair's_order": {"agree": 6, "disagree": 0}, "mean_difference": -0.15, "mean_absolute_difference_as_percent_of_the_mean_size": 3.6, "mean_absolute_difference_in_changes_between_members_as_percent_of_their_mean_size": 4.3}, "RPBE against r²SCAN+rVV10": {"on_each_member's_sign": {"agree": 3, "disagree": 1}, "on_each_pair's_order": {"agree": 5, "disagree": 1}, "mean_difference": -3.11, "mean_absolute_difference_as_percent_of_the_mean_size": 74.0, "mean_absolute_difference_in_changes_between_members_as_percent_of_their_mean_size": 150.1}}}, {"quantity": "the energy of the whole removal from this site, in eV", "methods_and_checks": ["A model of a step in thermal atomic layer etching. Materials and reagents are varied systematically, so this pair needn't be a known or workable etch. Each value is the energy of its equation's right side less the left, so a large positive one is a very unfavourable step. What isn't in square brackets is a gas. Each gas is the one written molecule, though some would condense or form dimers, as those of Al and Ga do strongly. Plane-wave PAW DFT, with no zero-point terms. Learned potentials proposed the structures, r²SCAN+rVV10 converged them, and any other method is a single point on those. RPBE has no dispersion term, so can put a state that dispersion binds, as it does a large adsorbed molecule, far too high. This sort of step hasn't been checked against measurements on surfaces. With two or more ligands on the atom, one search alone can miss a far lower form. "], "members": [{"member": "amorphous AlF₃", "note": "[surface] + 2 PMe₃ → [vacancy] + AlF₃(PMe₃)₂. Its own record lists a doubt.", "r²SCAN+rVV10": 2.06, "HSE06-D3(BJ)": 1.63, "rev-vdW-DF2": 1.62, "RPBE": 0.82, "ωB97M-V": 2.08}, {"member": "α-AlF₃(01-12) at its fivefold site", "note": "[surface] + 2 PMe₃ → [vacancy] + AlF₃(PMe₃)₂. In r²SCAN+rVV10 the vacancy can heal by 0.7 eV.", "r²SCAN+rVV10": 3.36, "HSE06-D3(BJ)": 2.93, "rev-vdW-DF2": 2.69, "RPBE": 1.63, "ωB97M-V": 3.35}, {"member": "α-AlF₃(01-12) at its sixfold site", "note": "[surface] + 2 PMe₃ → [vacancy] + AlF₃(PMe₃)₂. In r²SCAN+rVV10 the vacancy can heal by 0.8 eV.", "r²SCAN+rVV10": 3.43, "HSE06-D3(BJ)": 3.0, "rev-vdW-DF2": 2.75, "RPBE": 1.71, "ωB97M-V": 3.41}, {"member": "α-AlF₃(01-12) with one added AlF₃ unit", "note": "[surface] + 2 PMe₃ → [vacancy] + AlF₃(PMe₃)₂.", "r²SCAN+rVV10": 1.18, "HSE06-D3(BJ)": 0.89, "rev-vdW-DF2": 0.79, "RPBE": 0.21, "ωB97M-V": 1.2}, {"member": "α-AlF₃(11-20)", "note": "[surface] + 2 PMe₃ → [vacancy] + AlF₃(PMe₃)₂. In r²SCAN+rVV10 the vacancy can heal by 0.9 eV.", "r²SCAN+rVV10": 1.95, "HSE06-D3(BJ)": 1.61, "rev-vdW-DF2": 1.46, "RPBE": 0.63, "ωB97M-V": 1.94}], "agreement": {"margin": 0.03, "all methods but RPBE": {"on_each_member's_sign": {"agree": 5, "disagree": 0}, "on_each_pair's_order": {"agree": 9, "disagree": 0, "too_close_to_tell": 1}}, "all methods": {"on_each_member's_sign": {"agree": 5, "disagree": 0}, "on_each_pair's_order": {"agree": 9, "disagree": 0, "too_close_to_tell": 1}}, "HSE06-D3(BJ) against r²SCAN+rVV10": {"on_each_member's_sign": {"agree": 5, "disagree": 0}, "on_each_pair's_order": {"agree": 9, "disagree": 0, "too_close_to_tell": 1}, "mean_difference": -0.384, "mean_absolute_difference_as_percent_of_the_mean_size": 16.0, "mean_absolute_difference_in_changes_between_members_as_percent_of_their_mean_size": 6.3}, "rev-vdW-DF2 against r²SCAN+rVV10": {"on_each_member's_sign": {"agree": 5, "disagree": 0}, "on_each_pair's_order": {"agree": 10, "disagree": 0}, "mean_difference": -0.534, "mean_absolute_difference_as_percent_of_the_mean_size": 22.3, "mean_absolute_difference_in_changes_between_members_as_percent_of_their_mean_size": 13.7}, "ωB97M-V against r²SCAN+rVV10": {"on_each_member's_sign": {"agree": 5, "disagree": 0}, "on_each_pair's_order": {"agree": 10, "disagree": 0}, "mean_difference": 0.0, "mean_absolute_difference_as_percent_of_the_mean_size": 0.7, "mean_absolute_difference_in_changes_between_members_as_percent_of_their_mean_size": 1.9}, "RPBE against r²SCAN+rVV10": {"on_each_member's_sign": {"agree": 5, "disagree": 0}, "on_each_pair's_order": {"agree": 10, "disagree": 0}, "mean_difference": -1.4, "mean_absolute_difference_as_percent_of_the_mean_size": 58.3, "mean_absolute_difference_in_changes_between_members_as_percent_of_their_mean_size": 33.8}}}]}